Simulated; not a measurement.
{"material": "amorphous Ge₂₁Sb₁₄Se₄₈.₁Te₁₆.₉", "family": "chalcogenide glasses", "design": {"Ge": 21, "As": 0, "Sb": 14, "Si": 0, "Ga": 0, "chalcogens": {"Se": 74, "Te": 26}}, "nominal_atomic_percent": {"Ge": 21, "Sb": 14, "Se": 48.1, "Te": 16.9}, "method": "One small cell of this glass, which a learned potential quenched from the melt. r²SCAN-D3 in the DFT code relaxed the atoms without spin, in a cell whose volume the potential had set, and HSE06 was run on the result. A gap lies between a cell's highest filled and lowest empty levels at Γ. The gap without tail states leaves about four orbitals per hundred atoms out of each band. The formation energy is from the elements' crystals, with no correction. The quench is many orders of magnitude faster than any real melt's, and the glass has no hydrogen or pores, so a deposited film may be denser or lighter. This composition may crystallise or unmix when it is really melted. In tests r²SCAN-D3 lowered the potential's resting cells by 20 to 75 meV/atom, so the potential's structures are approximate.", "check_against_measurements": "None of these values has been checked against measurements.", "atoms_in_the_cell": {"Ge": 17, "Sb": 10, "Se": 38, "Te": 13}, "shows_crystalline_order": false, "formation_energy_ev_per_atom": -0.137, "relaxation": {"converged": true, "steps": 14, "energy_change_ev": -1.529, "largest_force_left_ev_per_angstrom": 0.04}, "structure_from_the_learned_potential": {"cubic_cell_side_angstrom": 13.613, "positions_angstrom": {"Ge": [[2.032, 3.046, 9.381], [4.654, 8.397, 13.394], [4.08, 6.425, 5.33], [10.692, 2.701, 4.334], [3.203, 0.83, 8.538], [10.038, 4.66, 2.035], [2.944, 11.958, 3.766], [2.674, 7.796, 8.374], [5.912, 7.394, 10.137], [11.706, 3.635, 9.399], [5.287, 0.649, 2.504], [12.987, 6.964, 9.621], [10.901, 11.066, 3.803], [3.168, 1.773, 2.952], [10.216, 11.596, 0.89], [3.543, 8.62, 3.161], [9.557, 11.858, 11.479]], "Sb": [[11.231, 10.077, 7.801], [8.052, 9.164, 5.516], [1.181, 11.813, 10.201], [7.27, 3.992, 10.811], [4.208, 5.218, 1.588], [6.263, 11.604, 13.432], [13.012, 2.983, 1.679], [7.309, 0.975, 8.529], [13.367, 0.615, 11.075], [5.62, 2.824, 5.69]], "Se": [[3.911, 10.574, 12.862], [6.693, 7.991, 12.285], [4.972, 5.246, 10.237], [4.647, 9.037, 8.955], [1.525, 0.067, 2.988], [1.725, 2.228, 11.648], [1.426, 13.469, 7.166], [1.54, 7.516, 10.433], [13.411, 2.221, 8.452], [0.37, 12.165, 12.632], [8.365, 5.688, 0.747], [6.977, 1.831, 3.665], [12.325, 11.247, 1.893], [10.346, 2.207, 1.913], [11.396, 8.657, 10.047], [9.933, 13.529, 13.168], [2.962, 2.96, 4.97], [1.915, 10.17, 2.566], [5.289, 12.019, 3.335], [8.807, 11.708, 2.813], [10.758, 4.775, 7.561], [12.475, 5.133, 11.059], [7.768, 3.267, 7.343], [3.093, 6.645, 13.294], [3.216, 5.659, 7.375], [9.914, 9.942, 12.857], [8.674, 10.618, 7.572], [4.483, 8.808, 5.356], [3.553, 12.82, 10.291], [5.635, 0.522, 0.133], [5.158, 0.304, 7.026], [12.185, 5.426, 1.42], [2.667, 3.156, 1.074], [6.017, 5.352, 4.481], [5.591, 8.436, 1.975], [5.826, 1.871, 10.458], [9.574, 4.808, 4.354], [8.133, 7.286, 9.27]], "Te": [[7.535, 6.702, 6.87], [10.71, 8.603, 4.66], [0.996, 9.051, 6.77], [6.96, 3.658, 0.064], [12.837, 6.286, 7.115], [11.089, 12.471, 9.453], [11.966, 12.688, 5.559], [2.174, 6.328, 3.437], [13.24, 3.093, 4.474], [7.089, 11.743, 10.704], [2.766, 11.388, 6.425], [9.87, 0.806, 5.911], [9.925, 2.137, 10.507]]}}, "structure_relaxed_by_dft": {"cubic_cell_side_angstrom": 13.613, "positions_angstrom": {"Ge": [[2.024, 3.092, 9.112], [4.506, 8.447, 13.499], [4.318, 6.522, 5.483], [10.675, 2.642, 4.331], [3.217, 0.828, 8.363], [10.149, 4.646, 1.92], [2.783, 11.888, 3.686], [2.714, 7.983, 8.36], [5.893, 7.551, 10.206], [11.697, 3.549, 9.2], [5.139, 0.696, 2.551], [13.107, 6.777, 9.397], [10.866, 10.819, 3.71], [3.011, 1.793, 3.062], [10.076, 11.317, 0.752], [3.49, 8.581, 3.32], [9.282, 11.686, 11.353]], "Sb": [[11.297, 10.121, 7.853], [8.143, 9.032, 5.567], [0.955, 12.132, 10.363], [7.213, 4.326, 10.855], [4.169, 5.268, 1.671], [6.092, 11.678, 13.414], [13.128, 2.911, 1.673], [7.849, 1.128, 8.867], [0.084, 0.972, 11.524], [5.639, 2.766, 5.961]], "Se": [[3.709, 10.626, 13.054], [6.569, 8.197, 12.403], [4.888, 5.439, 10.387], [4.601, 9.239, 9.059], [1.394, 0.024, 2.982], [2.234, 2.387, 11.442], [1.427, 13.452, 6.899], [1.527, 7.591, 10.342], [13.378, 2.09, 8.381], [0.775, 12.492, 12.92], [8.51, 5.743, 0.603], [6.761, 2.017, 3.664], [12.193, 10.904, 1.724], [10.328, 2.225, 1.875], [11.302, 8.259, 9.729], [9.607, 13.276, 13.141], [2.941, 3.01, 5.02], [1.792, 10.031, 2.629], [5.119, 12.063, 3.387], [8.742, 11.319, 2.737], [10.943, 4.914, 7.374], [12.541, 5.006, 10.884], [8.123, 3.108, 7.207], [2.908, 6.682, 13.451], [3.236, 5.807, 7.449], [9.734, 9.726, 12.659], [8.746, 10.588, 7.545], [4.592, 8.936, 5.404], [3.517, 12.678, 9.984], [5.298, 0.549, 0.172], [5.245, 0.333, 7.06], [12.34, 5.344, 1.258], [2.487, 3.204, 1.142], [6.188, 5.531, 4.572], [5.461, 8.284, 2.065], [5.969, 2.118, 10.375], [9.628, 4.806, 4.232], [8.118, 7.515, 9.454]], "Te": [[7.488, 6.679, 7.07], [10.799, 8.421, 4.763], [1.044, 9.19, 6.68], [7.023, 3.725, 0.063], [13.334, 5.772, 7.001], [11.161, 12.312, 9.678], [11.867, 12.64, 5.271], [2.316, 6.283, 3.686], [13.244, 2.896, 4.518], [6.735, 11.904, 10.651], [2.791, 11.419, 6.39], [9.806, 0.754, 5.932], [9.908, 2.288, 10.623]]}}, "run_times": ["a learned potential's quench at 0.5 K/ps in LAMMPS, 4 melts to a run, 4 runs (399 to 401 atoms): 5,591 to 5,796 s each on 4 vCPUs (AMD EPYC).", "a learned potential's quench of 6 small cells in LAMMPS (82 atoms): 195 s on 4 vCPUs (AMD EPYC).", "r²SCAN-D3 relaxation, 6 runs (78 to 83 atoms): 170 to 531 s each on 16 vCPUs (AMD EPYC).", "r²SCAN-D3 single point, 6 runs (78 to 83 atoms): 11 to 20 s each on 16 vCPUs (AMD EPYC).", "HSE06 single point, 6 runs (78 to 83 atoms): 43 to 52 s each on 16 vCPUs (AMD EPYC)."]}